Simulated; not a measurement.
{"formula": "CuIr2O6", "space_group": "P4_2/mnm", "property": "Bader charges", "method": {"name": "r²SCAN+U (U = 3 eV on Cu), with Bader's analysis of the density", "program": "our DFT code", "known_error": "In our tests on over 100 crystals, our DFT code's and VASP's mean charges of an element differed by 0.01 e in the median, and by about 0.3 e at most, in perchlorates, where our DFT code's match a calculation with all the electrons."}, "notes": ["A Bader charge is not an oxidation state: in a salt it's usually smaller, and in an alloy it also counts how the atoms share the space.", "Our own script averages the atoms' charges, and gives any maximum of the density on a bond between two like atoms of a non-metal or metalloid to those atoms.", "Electrons between the atoms, as in an electride, count as an atom's unless the density has a maximum there.", "The values leave out spin–orbit coupling.", "The remaining notes are on the crystal's structure and ground state.", "r²SCAN+U can choose the wrong magnetic order, or give one to a crystal that really has none."], "caution": "The crystal's structure or ground state is in some doubt; see the notes after the results.", "structure": {"cell": {"a": 4.461, "c": 9.385}, "sites": [["Cu", "2a", 0, 0, 0], ["Ir", "4e", 0, 0, 0.3324], ["O", "4f", 0.3088, 0.3088, 0], ["O", "8j", 0.3025, 0.3025, 0.3292]], "relaxed_in": "r²SCAN+U (U = 3 eV on Cu)", "starting_structure": "a guess, made by putting other elements into another crystal's structure, and relaxing or resizing it with learned potentials"}, "values": {"mean_charges_e": {"Cu": 1.34, "Ir": 2.06, "O": -0.91}, "mean_basin_volumes_Å3": {"Cu": 8.2, "Ir": 11.4, "O": 10.4}}, "ground_state": {"method": "r²SCAN+U", "program": "our DFT code", "energy_above_hull_meV_per_atom": 0, "magnetic_order": "antiferromagnetic"}, "notes_on_the_results": {"notes": ["The remaining notes are on the crystal's structure and ground state.", "The crystal comes out as a metal with its U, which suits insulators: a U favours moments, and an order of charges or orbitals that would open a gap can be missed."]}, "run_times": {"this_property": ["Our DFT code, r²SCAN+U single point with Bader charges (36 atoms, 243 k-points, spin-polarised): 76 s on 16 vCPUs (AMD EPYC)."]}}